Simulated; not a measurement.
{"formula": "Mg2ZnIn3", "space_group": "Cm", "property": "Bader charges", "method": {"name": "r²SCAN, with Bader's analysis of the density", "program": "our DFT code", "known_error": "In our tests on over 100 crystals, our DFT code's and VASP's mean charges of an element differed by 0.01 e in the median, and by about 0.3 e at most, in perchlorates, where our DFT code's match a calculation with all the electrons."}, "notes": ["Sites are numbered by element in the order of the structure's list, and are given only where an element's atoms differ by 0.05 e or more.", "A Bader charge is not an oxidation state: in a salt it's usually smaller, and in an alloy it also counts how the atoms share the space.", "Our own script averages the atoms' charges, and gives any maximum of the density on a bond between two like atoms of a non-metal or metalloid to those atoms.", "Electrons between the atoms, as in an electride, count as an atom's unless the density has a maximum there."], "caution": "The crystal's structure or ground state is in some doubt; see the notes after the results.", "structure": {"cell": {"a": 10.538, "b": 4.473, "c": 6.409, "beta": 117.56}, "sites": [["Mg", "2a", 0, 0, 0], ["Mg", "2a", 0.048, 0, 0.5479], ["Zn", "2a", 0.3815, 0, 0.6498], ["In", "2a", 0.375, 0, 0.1808], ["In", "2a", 0.677, 0, 0.9217], ["In", "2a", 0.7158, 0, 0.4414]], "relaxed_in": "r²SCAN", "starting_structure": "a guess, made by putting other elements into a structure that a learned potential had relaxed, and scaling its cell"}, "values": {"mean_charges_e": {"Mg": 1.44, "Zn": -0.69, "In": -0.73}, "charges_of_unlike_sites_e": {"In1": -0.74, "In2": -0.87, "In3": -0.58}, "mean_basin_volumes_Å3": {"Mg": 8.3, "Zn": 23.7, "In": 31.2}}, "ground_state": {"method": "r²SCAN", "program": "our DFT code", "energy_above_hull_meV_per_atom": 84, "magnetic_order": "none"}, "notes_on_the_results": {"notes": ["The remaining notes are on the crystal's structure and ground state.", "The crystal's relaxation moved far from the starting structure."]}, "run_times": {"this_property": ["Our DFT code, r²SCAN single point with Bader charges (6 atoms, 720 k-points): 42 s on 4 vCPUs (AMD EPYC)."]}}